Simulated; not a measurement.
{"material": "Immm V₃B₄(001) on P-4m2 Si₃Ge(112) [diamond structure (110)]", "family": "metals on semiconductors and insulators", "design": {"substrate": "Si3Ge", "film": "V3B4", "fit": 1}, "method": "One abrupt interface between two stoichiometric slabs in vacuum, at 0 K, with the film strained to the substrate. Indices are on the axes of each space group's standard setting. Each crystal was relaxed beforehand in r²SCAN+rVV10 in VASP. The learned potential PET-MAD ranked its faces and endings, and with D3 chose the arrangement, and but for magnetic metals and some other magnets set the film's thinning and inner displacements and each slab's far face, which DFT holds as they are. r²SCAN+rVV10 in our DFT code (PAW, 480 eV, dipole correction) relaxed up to 6 Å on each side of the interface, and the same atoms of each slab alone, for up to three pairs of endings. The values are those of the pair with the highest work of separation less the cost of its two cuts, which is the potential's less what the bare slabs gain in DFT. Band edges are those of the unstrained bulk crystals in HSE06, plus any spin–orbit shift from r²SCAN in VASP, lined up by the atoms' potentials in each slab's middle, and followed to the interface along any field there.", "check_against_measurements": {"summary": "The barriers were compared with published measurements on 249 pairs, whatever face was measured and with a pair's two barriers related by its measured gap, and were 0.45 eV off for electrons and 0.53 for holes (root mean square), with the largest misses on wide gaps. Their differences between two substrates under one metal beat predicting none, though for electrons only narrowly without the gaps of over 5 eV, but those between two metals on one substrate didn't: they were 0.44 eV off against 0.38, though 70% of those measured at 0.2 eV or more had the right sign. The works were compared with those of 62 pairs, mostly from liquid drops on ceramics or glass and then raised by 28% (the median by which the solid metals' calculated surface energies exceed their liquids' measured surface tensions), and were 0.76 J/m² too high on average, most of all on nitrides, SiC and diamond, and their differences were worse than predicting none (1.04 against 0.54 J/m²). The dipole is unchecked. Where two metals' barriers were calculated to differ by 0.65 eV or more, the measured difference was typically a third of that, so a ranking of metals is the calculation's, and may not hold in real contacts. The 25 electron barriers that were calculated at 0.6 eV or less, with 1.5 eV or more for holes, were 0.5 eV too low on average. About a fifth of the library was added after this comparison: most of its magnets, ordered alloys and semimetals, every crystal of over 24 atoms, and those with Pr, Nd or a noble gas. Eleven electron barriers with those metals, seven of them Cr's, were then 0.77 eV off, or 0.43 without Cr on BN, which was 2.2 eV too low. Three more were stopped unfinished.", "properties": {"electron barrier": {"bar": "missed, with an error in a change of substrate of 0.63 eV, against a bar of 0.40 and 1.31 for predicting no change", "least_change_taken_as_resolved": "0.65 eV"}, "hole barrier": {"bar": "missed, with an error in a change of substrate of 0.80 eV, against a bar of 0.40 and 1.71 for predicting no change", "least_change_taken_as_resolved": "0.8 eV"}}, "failed": {"a barrier's change between two metals on one substrate": "an error of 0.44 eV, against a bar of 0.40 and 0.38 for predicting no change", "work of separation": "an error in a change of 1.04 J/m², against a bar of 0.45 and 0.54 for predicting no change"}}, "known_limit": "Against measurements of liquid metals on crystals with a gap, this method's works of separation did worse than predicting no change. They are those of ideal, clean faces, and can be many times the measured ones, above all on diamond, SiC and nitrides.", "warnings": ["Si₃Ge is a small ordered cell, which stands for a crystal whose mixed atoms are usually disordered. Its gap and band edges may differ from a random one's by a few tenths of an eV.", "Nothing tests how far the two crystals would react in time, or whether this interface could be grown. Other faces, endings or oxygen contents can give very different values."], "caution": "Some of these results are doubtful; see the notes after them.", "substrate": {"formula": "Si3Ge", "space_group": "P-4m2", "lattice_lengths_A": [3.868, 3.868, 5.496], "face": "(112)", "cells_in_the_ending": 1, "outer_planes_before_relaxing": "Si₃Ge, Si₃Ge at 2.0 Å", "on_the_relaxed_bare_face": "each element's outermost atom lies at a depth of 0.0 Å for Ge and 0.2 Å for Si", "hse06_gap_eV": 0.82, "r2scan_rvv10_gap_without_spin_orbit_coupling_eV": 0.47, "spin_orbit_coupling_included": true, "bare_ionisation_energy_eV": 5.29, "bare_electron_affinity_eV": 4.47}, "film": {"formula": "V3B4", "space_group": "Immm", "lattice_lengths_A": [2.967, 3.022, 13.148], "face": "(001)", "cells_in_the_ending": 1, "outer_planes_before_relaxing": "V, B at 0.7 Å, B at 1.6 Å, V at 2.5 Å", "on_the_relaxed_bare_face": "each element's outermost atom lies at a depth of 0.0 Å for V and 0.5 Å for B", "note": "The lattice lengths are the unstrained crystal's, and the bare levels the strained film's.", "bare_work_function_eV": 3.91}, "fit": "9 cells of V₃B₄(001) on 2 of Si₃Ge(112), with [310] along [20-1], in 84.8 Å² and 230 atoms; the film is strained by +4.7% and +0.4% in the plane and −0.9% along its normal", "values": {"electron_barrier_eV": 0.63, "hole_barrier_eV": 0.19, "work_of_separation_J_per_m2": 3.99, "shortest_distance_across_A": 2.14, "interface_dipole_eV": -1.19}, "standard_errors": {"electron_barrier_eV": 0.2, "hole_barrier_eV": 0.2, "interface_dipole_eV": 0.2}, "definitions": {"electron_barrier_eV": "The substrate's conduction edge less the Fermi level.", "hole_barrier_eV": "The Fermi level less the substrate's valence edge.", "work_of_separation_J_per_m2": "The energy to part the interface into two relaxed slabs, with the film still strained.", "shortest_distance_across_A": "The shortest distance between an atom of the substrate and one of the film.", "interface_dipole_eV": "How far joining raises the film's levels against the substrate's, from where a common vacuum level puts them.", "standard_errors": "Rough allowances for tied endings, a field in a slab, charge in r²SCAN's bands or a semimetal's gap on the k-mesh. They aren't statistical, and leave out the method's own error."}, "search": ["the learned potential PET-MAD, with D3's dispersion, relaxed 32 placings, and has a work of separation of 3.92 J/m² for this one", "Si₃Ge ends, before relaxing and in one cell of its face, in Si₃Ge, Si₃Ge at 2.0 Å", "V₃B₄ ends, before relaxing and in one cell of its face, in V, B at 0.7 Å, B at 1.6 Å, V at 2.5 Å", "Si₃Ge's indices are on its ordered cell's axes, and its (112) is the (110) face of its parent diamond structure", "the far face of Si₃Ge, away from the interface, is capped with hydrogen, which the count of atoms includes"], "other_endings": [], "bonding": "shortest distance across 2.14 Å (B–Si, the film's atom first); contacts within 1.17 times their covalent radii and 0.7 Å of both atoms' shortest: B–Si 5.9 per nm² at 2.14–2.16 Å, B–Ge 1.2 per nm² at 2.26 Å, V–Si 25.9 per nm² at 2.48–2.79 Å, V–Ge 7.1 per nm² at 2.55–2.74 Å", "structure": {"cell_A": [[5.47, 7.754, 0.0], [-5.47, 7.754, 0.0], [0.0, 0.0, 50.4]], "symbols": "Si Ge Si Si Si Ge Si Si Si Ge Si Si Si Ge Si Si Si Ge Si Si Si Ge Si Si Si Ge Si Si Si Ge Si Si Si Ge Si Si Si Ge Si Si Si Ge Si Si Si Ge Si Si H H H H Si Ge Si Si Si Ge Si Si Si Ge Si Si Si Ge Si Si Si Ge Si Si Si Ge Si Si Si Ge Si Si Si Ge Si Si Si Ge Si Si Si Ge Si Si Si Ge Si Si Si Ge Si Si H H H H V B B V B B V V B B V B B V V B B V B B V V B B V B B V V B B V B B V V B B V B B V V B B V B B V V B B V B B V V B B V B B V V B B V B B V V B B V B B V V B B V B B V V B B V B B V V B B V B B V V B B V B B V V B B V B B V V B B V B B V V B B V B B V", "substrate_atoms": 104, "positions_from_the_learned_potential_A": [[1.41, 3.8, 8.66], [2.72, 5.78, 8.68], [-2.75, 9.62, 8.69], [1.35, 7.72, 8.7], [-1.36, 9.61, 10.58], [0.01, 3.82, 10.59], [-0.0, 7.69, 10.61], [-1.37, 13.53, 10.62], [1.37, 7.66, 12.51], [-2.74, 9.63, 12.53], [2.74, 5.75, 12.54], [1.37, 3.84, 12.55], [-1.37, 13.48, 14.45], [0.0, 7.68, 14.47], [0.0, 3.8, 14.47], [-1.37, 9.64, 14.49], [1.37, 3.79, 16.39], [2.74, 5.75, 16.41], [-2.74, 9.63, 16.41], [1.37, 7.71, 16.43], [-1.37, 9.62, 18.33], [-0.0, 3.82, 18.35], [0.0, 7.7, 18.35], [-1.37, 13.54, 18.36], [1.37, 7.69, 20.26], [-2.74, 9.65, 20.28], [2.74, 5.77, 20.28], [1.37, 3.85, 20.3], [-1.37, 13.51, 22.2], [0.0, 7.72, 22.22], [0.0, 3.84, 22.22], [-1.37, 9.68, 22.24], [1.37, 3.83, 24.14], [2.74, 5.79, 24.16], [-2.74, 9.67, 24.16], [1.37, 7.75, 24.18], [-1.37, 9.6, 26.09], [0.01, 3.88, 26.13], [0.02, 7.72, 26.09], [-1.31, 13.54, 26.08], [1.54, 7.75, 27.9], [-2.82, 9.6, 28.01], [2.86, 5.82, 27.99], [1.46, 3.94, 28.05], [3.49, 5.98, 30.29], [-4.98, 7.47, 30.2], [0.96, 4.25, 30.31], [-2.34, 9.3, 30.33], [0.53, 3.8, 7.45], [3.62, 5.8, 7.44], [-1.89, 9.59, 7.47], [0.48, 7.72, 7.48], [1.41, 11.55, 8.66], [-2.75, 5.78, 8.68], [2.72, 9.62, 8.69], [-4.12, 7.72, 8.7], [4.11, 9.61, 10.58], [0.01, 11.57, 10.59], [-0.0, 15.44, 10.61], [-1.37, 5.77, 10.62], [-4.1, 7.66, 12.51], [2.73, 9.63, 12.53], [-2.73, 5.75, 12.54], [1.37, 11.59, 12.55], [-1.37, 5.72, 14.45], [0.0, 15.44, 14.47], [-0.0, 11.56, 14.47], [4.1, 9.64, 14.49], [1.37, 11.55, 16.39], [-2.74, 5.75, 16.41], [2.74, 9.63, 16.41], [-4.1, 7.71, 16.43], [4.1, 9.62, 18.33], [0.0, 11.58, 18.35], [0.0, 15.45, 18.35], [-1.37, 5.78, 18.36], [-4.1, 7.69, 20.26], [2.74, 9.65, 20.28], [-2.74, 5.77, 20.28], [1.37, 11.61, 20.3], [-1.37, 5.76, 22.2], [0.0, 15.47, 22.22], [0.0, 11.6, 22.22], [4.1, 9.68, 22.24], [1.37, 11.58, 24.14], [-2.74, 5.79, 24.16], [2.74, 9.67, 24.16], [-4.1, 7.75, 24.18], [-1.37, 1.94, 26.09], [0.0, 11.54, 26.13], [5.4, 7.75, 26.03], [-1.4, 5.8, 26.14], [-4.22, 7.66, 27.91], [2.87, 9.76, 28.14], [-2.92, 5.72, 27.94], [1.22, 11.52, 28.19], [-1.62, 5.98, 29.82], [0.13, 7.54, 29.75], [0.04, 11.07, 30.3], [-1.41, 2.46, 30.33], [0.53, 11.55, 7.45], [-1.85, 5.8, 7.44], [3.58, 9.59, 7.47], [-4.99, 7.72, 7.48], [-0.1, 11.07, 42.96], [-2.22, 11.5, 42.49], [-1.01, 12.36, 41.53], [-1.31, 10.21, 40.64], [-1.01, 12.36, 39.8], [-2.23, 11.5, 38.88], [-2.53, 9.35, 38.24], [-0.4, 8.92, 36.58], [-2.53, 9.35, 35.96], [-1.31, 10.21, 35.03], [-1.01, 12.36, 34.18], [-1.31, 10.22, 33.31], [-2.52, 9.35, 32.43], [-2.2, 11.51, 31.71], [1.73, 8.49, 42.96], [-0.4, 8.91, 42.49], [0.81, 9.78, 41.53], [0.51, 7.62, 40.64], [0.81, 9.78, 39.8], [-0.4, 8.92, 38.88], [-0.71, 6.76, 38.24], [1.42, 6.33, 36.58], [-0.71, 6.76, 35.96], [0.51, 7.62, 35.03], [0.82, 9.78, 34.19], [0.52, 7.62, 33.3], [-0.71, 6.76, 32.43], [-0.35, 8.95, 31.76], [3.55, 5.9, 42.96], [1.42, 6.33, 42.49], [2.64, 7.19, 41.53], [2.33, 5.04, 40.64], [2.64, 7.19, 39.8], [1.42, 6.33, 38.88], [1.12, 4.18, 38.24], [-2.23, 11.5, 36.58], [1.12, 4.18, 35.96], [2.33, 5.03, 35.03], [2.64, 7.19, 34.18], [2.33, 5.03, 33.3], [1.11, 4.17, 32.43], [1.43, 6.33, 31.77], [-2.53, 9.35, 42.96], [0.82, 2.02, 42.49], [2.03, 2.88, 41.53], [-3.74, 8.48, 40.64], [2.03, 2.88, 39.8], [0.81, 2.02, 38.88], [-4.96, 7.62, 38.24], [-2.83, 7.19, 36.58], [-4.96, 7.62, 35.96], [-3.74, 8.49, 35.03], [2.03, 2.88, 34.17], [-3.74, 8.49, 33.3], [-4.96, 7.63, 32.45], [0.8, 2.01, 31.71], [-0.7, 6.76, 42.96], [-2.83, 7.19, 42.49], [-1.62, 8.05, 41.53], [-1.92, 5.9, 40.64], [-1.62, 8.05, 39.8], [-2.83, 7.19, 38.88], [-3.14, 5.04, 38.24], [-1.01, 4.61, 36.58], [-3.14, 5.04, 35.97], [-1.92, 5.9, 35.03], [-1.62, 8.06, 34.17], [-1.93, 5.9, 33.31], [-3.15, 5.04, 32.41], [-2.83, 7.18, 31.76], [1.12, 4.18, 42.96], [-1.01, 4.61, 42.49], [0.21, 5.47, 41.53], [-0.1, 3.31, 40.64], [0.21, 5.47, 39.8], [-1.01, 4.61, 38.88], [-1.31, 2.45, 38.24], [0.81, 2.02, 36.58], [-1.31, 2.45, 35.96], [-0.1, 3.31, 35.03], [0.2, 5.46, 34.18], [-0.09, 3.3, 33.3], [-1.31, 2.44, 32.46], [-1.06, 4.58, 31.75], [-3.14, 5.04, 42.96], [0.21, 13.22, 42.49], [-4.05, 6.33, 41.53], [1.12, 11.93, 40.64], [-4.05, 6.33, 39.8], [0.21, 13.22, 38.88], [-0.1, 11.07, 38.24], [2.03, 10.64, 36.58], [-0.1, 11.07, 35.96], [1.12, 11.94, 35.04], [-4.05, 6.33, 34.18], [1.12, 11.94, 33.32], [-0.09, 11.08, 32.45], [0.18, 13.21, 31.76], [-1.31, 2.46, 42.96], [2.03, 10.64, 42.49], [-2.22, 3.75, 41.53], [2.94, 9.34, 40.64], [-2.23, 3.75, 39.8], [2.03, 10.64, 38.88], [1.72, 8.49, 38.24], [3.85, 8.05, 36.58], [1.73, 8.48, 35.97], [2.94, 9.34, 35.04], [-2.23, 3.74, 34.19], [2.94, 9.33, 33.33], [1.74, 8.48, 32.41], [2.03, 10.64, 31.82], [-4.96, 7.62, 42.96], [3.86, 8.05, 42.49], [-0.4, 1.16, 41.53], [4.76, 6.76, 40.64], [-0.4, 1.16, 39.8], [3.85, 8.05, 38.88], [3.55, 5.9, 38.24], [0.21, 13.22, 36.58], [3.55, 5.9, 35.96], [4.76, 6.76, 35.03], [-0.4, 1.16, 34.18], [4.76, 6.76, 33.31], [3.55, 5.89, 32.44], [3.87, 8.05, 31.76]], "relaxed_positions_A": [[1.41, 3.8, 8.66], [2.72, 5.78, 8.68], [-2.75, 9.62, 8.69], [1.35, 7.72, 8.7], [-1.36, 9.61, 10.58], [0.01, 3.82, 10.59], [-0.0, 7.69, 10.61], [-1.37, 13.53, 10.62], [1.37, 7.66, 12.51], [-2.74, 9.63, 12.53], [2.74, 5.75, 12.54], [1.37, 3.84, 12.55], [-1.37, 13.48, 14.45], [0.0, 7.68, 14.47], [0.0, 3.8, 14.47], [-1.37, 9.64, 14.49], [1.37, 3.79, 16.39], [2.74, 5.75, 16.41], [-2.74, 9.63, 16.41], [1.37, 7.71, 16.43], [-1.37, 9.62, 18.33], [0.0, 3.82, 18.35], [0.0, 7.7, 18.35], [-1.37, 13.54, 18.36], [1.37, 7.69, 20.26], [-2.74, 9.65, 20.28], [2.74, 5.77, 20.28], [1.37, 3.85, 20.3], [-1.37, 13.51, 22.2], [0.0, 7.72, 22.22], [0.0, 3.84, 22.22], [-1.37, 9.68, 22.24], [1.37, 3.83, 24.14], [2.74, 5.79, 24.16], [-2.74, 9.67, 24.16], [1.37, 7.75, 24.18], [-1.37, 9.61, 26.08], [0.01, 3.88, 26.12], [0.02, 7.72, 26.11], [-1.3, 13.53, 26.06], [1.55, 7.77, 27.92], [-2.82, 9.6, 27.99], [2.87, 5.83, 27.97], [1.47, 3.94, 28.02], [3.48, 5.95, 30.29], [-4.92, 7.52, 30.2], [0.94, 4.25, 30.3], [-2.32, 9.29, 30.31], [0.53, 3.8, 7.45], [3.62, 5.8, 7.44], [-1.89, 9.59, 7.47], [0.48, 7.72, 7.48], [1.41, 11.55, 8.66], [-2.75, 5.78, 8.68], [2.72, 9.62, 8.69], [-4.12, 7.72, 8.7], [4.11, 9.61, 10.58], [0.01, 11.57, 10.59], [-0.0, 15.44, 10.61], [-1.37, 5.77, 10.62], [-4.1, 7.66, 12.51], [2.73, 9.63, 12.53], [-2.73, 5.75, 12.54], [1.37, 11.59, 12.55], [-1.37, 5.72, 14.45], [0.0, 15.44, 14.47], [0.0, 11.56, 14.47], [4.1, 9.64, 14.49], [1.37, 11.55, 16.39], [-2.74, 5.75, 16.41], [2.74, 9.63, 16.41], [-4.1, 7.71, 16.43], [4.1, 9.62, 18.33], [0.0, 11.58, 18.35], [0.0, 15.45, 18.35], [-1.37, 5.78, 18.36], [-4.1, 7.69, 20.26], [2.74, 9.65, 20.28], [-2.74, 5.77, 20.28], [1.37, 11.61, 20.3], [-1.37, 5.76, 22.2], [0.0, 15.47, 22.22], [0.0, 11.6, 22.22], [4.1, 9.68, 22.24], [1.37, 11.58, 24.14], [-2.74, 5.79, 24.16], [2.74, 9.67, 24.16], [-4.1, 7.75, 24.18], [-1.37, 1.95, 26.09], [0.01, 11.54, 26.11], [5.39, 7.75, 26.02], [-1.4, 5.8, 26.14], [-4.22, 7.67, 27.89], [2.89, 9.77, 28.16], [-2.93, 5.71, 27.97], [1.19, 11.51, 28.19], [-1.65, 6.03, 29.86], [0.19, 7.47, 29.79], [0.0, 11.08, 30.31], [-1.4, 2.45, 30.33], [0.53, 11.55, 7.45], [-1.85, 5.8, 7.44], [3.58, 9.59, 7.47], [-4.99, 7.72, 7.48], [-0.09, 11.07, 43.01], [-2.22, 11.5, 42.53], [-1.0, 12.36, 41.57], [-1.31, 10.2, 40.68], [-1.01, 12.36, 39.85], [-2.22, 11.5, 38.92], [-2.53, 9.34, 38.29], [-0.4, 8.91, 36.63], [-2.53, 9.35, 35.99], [-1.31, 10.21, 35.06], [-1.01, 12.36, 34.21], [-1.31, 10.22, 33.33], [-2.51, 9.34, 32.44], [-2.21, 11.51, 31.73], [1.73, 8.48, 43.01], [-0.4, 8.91, 42.53], [0.82, 9.78, 41.57], [0.51, 7.62, 40.68], [0.82, 9.77, 39.85], [-0.4, 8.91, 38.92], [-0.7, 6.76, 38.29], [1.43, 6.33, 36.63], [-0.7, 6.76, 35.99], [0.52, 7.62, 35.06], [0.82, 9.78, 34.22], [0.52, 7.62, 33.33], [-0.7, 6.76, 32.44], [-0.36, 8.95, 31.79], [3.55, 5.9, 43.01], [1.43, 6.33, 42.53], [2.64, 7.19, 41.57], [2.34, 5.03, 40.68], [2.64, 7.19, 39.85], [1.43, 6.33, 38.92], [1.12, 4.18, 38.29], [-2.22, 11.5, 36.63], [1.12, 4.17, 35.99], [2.34, 5.03, 35.06], [2.64, 7.19, 34.2], [2.33, 5.03, 33.32], [1.11, 4.18, 32.44], [1.44, 6.32, 31.79], [-2.52, 9.35, 43.01], [0.82, 2.02, 42.53], [2.03, 2.88, 41.57], [-3.74, 8.48, 40.68], [2.03, 2.88, 39.85], [0.82, 2.02, 38.92], [-4.96, 7.62, 38.29], [-2.83, 7.19, 36.63], [-4.96, 7.62, 35.99], [-3.74, 8.49, 35.06], [2.03, 2.88, 34.2], [-3.74, 8.49, 33.32], [-4.97, 7.64, 32.47], [0.81, 2.02, 31.74], [-0.7, 6.76, 43.01], [-2.83, 7.19, 42.53], [-1.61, 8.05, 41.57], [-1.92, 5.9, 40.68], [-1.61, 8.05, 39.85], [-2.83, 7.19, 38.92], [-3.13, 5.04, 38.29], [-1.01, 4.61, 36.63], [-3.13, 5.04, 35.99], [-1.92, 5.9, 35.06], [-1.61, 8.06, 34.21], [-1.92, 5.9, 33.33], [-3.15, 5.03, 32.43], [-2.83, 7.19, 31.79], [1.12, 4.18, 43.01], [-1.0, 4.6, 42.53], [0.21, 5.47, 41.57], [-0.09, 3.31, 40.68], [0.21, 5.47, 39.85], [-1.01, 4.61, 38.92], [-1.31, 2.45, 38.29], [0.82, 2.02, 36.63], [-1.31, 2.45, 35.99], [-0.09, 3.31, 35.06], [0.21, 5.46, 34.21], [-0.09, 3.3, 33.33], [-1.3, 2.44, 32.47], [-1.04, 4.58, 31.78], [-3.13, 5.04, 43.01], [0.21, 13.22, 42.53], [-4.04, 6.33, 41.57], [1.12, 11.93, 40.68], [-4.05, 6.33, 39.85], [0.21, 13.22, 38.92], [-0.1, 11.07, 38.29], [2.03, 10.64, 36.63], [-0.1, 11.07, 35.99], [1.12, 11.93, 35.07], [-4.05, 6.33, 34.2], [1.12, 11.93, 33.34], [-0.1, 11.09, 32.47], [0.18, 13.21, 31.78], [-1.31, 2.45, 43.01], [2.04, 10.64, 42.53], [-2.22, 3.74, 41.57], [2.94, 9.34, 40.68], [-2.22, 3.74, 39.85], [2.03, 10.64, 38.92], [1.73, 8.48, 38.29], [3.86, 8.05, 36.63], [1.73, 8.48, 35.99], [2.95, 9.34, 35.07], [-2.22, 3.74, 34.22], [2.94, 9.34, 33.34], [1.75, 8.49, 32.43], [2.03, 10.64, 31.81], [-4.95, 7.62, 43.01], [3.86, 8.05, 42.53], [-0.4, 1.16, 41.57], [4.77, 6.76, 40.68], [-0.4, 1.16, 39.85], [3.86, 8.05, 38.92], [3.55, 5.9, 38.29], [0.21, 13.22, 36.63], [3.55, 5.9, 35.99], [4.77, 6.76, 35.06], [-0.4, 1.17, 34.21], [4.77, 6.76, 33.33], [3.56, 5.89, 32.45], [3.87, 8.06, 31.78]], "largest_force_eV_per_A": 0.031}, "notes_on_the_results": {"warnings": ["Alone, the slab of Si₃Ge has states deep in its gap, as a face that isn't fully reconstructed does. Its bare levels, the dipole and the work may therefore be far from a real surface's, and so may the line-up where the crystals hardly bond.", "The Fermi level has reached r²SCAN's own valence band, whose carriers hold it back, so the barriers are less sure. The edges are read just behind the relaxed atoms."]}, "run_times": ["structure search with the learned potential PET-MAD and D3 (230 atoms): 499 s on 16 vCPUs (AMD EPYC).", "r²SCAN+rVV10 potentials and edges of a bulk crystal in our DFT code (4 atoms): 4 s on 16 vCPUs (AMD EPYC).", "HSE06 band edges of a bulk crystal in our DFT code (4 atoms): 7 s on 16 vCPUs (AMD EPYC).", "r²SCAN+rVV10 relaxation of a slab in our DFT code, 3 runs (104 to 230 atoms): 97 to 1,343 s each on 16 vCPUs (AMD EPYC, Intel Xeon).", "r²SCAN+rVV10 single point of a slab in our DFT code (230 atoms): 304 s on 60 vCPUs (Intel Xeon).", "r²SCAN+rVV10 single point of a slab in our DFT code, 2 runs (104 to 126 atoms): 118 to 178 s each on 16 vCPUs (Intel Xeon)."]}